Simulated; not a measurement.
{"formula": "Ni5Au3", "space_group": "Cmmm", "property": "Bader charges", "method": {"name": "r²SCAN, with Bader's analysis of the density", "program": "our DFT code", "known_error": "In our tests on over 100 crystals, our DFT code's and VASP's mean charges of an element differed by 0.01 e in the median, and by about 0.3 e at most, in perchlorates, where our DFT code's match a calculation with all the electrons."}, "notes": ["Sites are numbered by element in the order of the structure's list, and are given only where an element's atoms differ by 0.05 e or more.", "A Bader charge is not an oxidation state: in a salt it's usually smaller, and in an alloy it also counts how the atoms share the space.", "Our own script averages the atoms' charges, and gives any maximum of the density on a bond between two like atoms of a non-metal or metalloid to those atoms.", "Electrons between the atoms, as in an electride, count as an atom's unless the density has a maximum there.", "The values leave out spin–orbit coupling.", "The remaining notes are on the crystal's structure and ground state.", "r²SCAN can give a metal moments that are too large, or that the real one lacks, and can choose the wrong order."], "values": {"mean_charges_e": {"Ni": 0.26, "Au": -0.43}, "charges_of_unlike_sites_e": {"Ni1": 0.21, "Ni2": 0.27, "Ni3": 0.26, "Au1": -0.36, "Au2": -0.46}, "mean_basin_volumes_Å3": {"Ni": 10.9, "Au": 17.0}}, "structure": {"cell": {"a": 7.302, "b": 7.666, "c": 3.774}, "sites": [["Ni", "2a", 0, 0, 0], ["Ni", "4e", 0.25, 0.25, 0], ["Ni", "4h", 0.246, 0, 0.5], ["Au", "2b", 0.5, 0, 0], ["Au", "4j", 0, 0.2376, 0.5]], "relaxed_in": "r²SCAN", "starting_structure": "a guess, made by putting other elements into a known structure and scaling its cell"}, "ground_state": {"method": "r²SCAN", "program": "our DFT code", "energy_above_hull_meV_per_atom": 145, "magnetic_order": "ferromagnetic"}, "run_times": {"this_property": ["Our DFT code, r²SCAN single point with Bader charges (8 atoms, 1,000 k-points, spin-polarised): 55 s on 16 vCPUs (Intel Xeon)."]}}